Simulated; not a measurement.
{"material": "F-43m LiAlGe(110) on P-3m1 SrMg₂Bi₂(0001)", "family": "junctions of semiconductors and insulators", "design": {"substrate": "SrMg2Bi2", "film": "LiAlGe", "fit": 1}, "method": "One abrupt interface between two stoichiometric slabs in vacuum, at 0 K, with the film strained to the substrate. Indices are on the axes of each space group's standard setting. Each crystal was relaxed beforehand in r²SCAN+rVV10 in VASP. The learned potential PET-MAD ranked its faces and endings, and with D3 chose the arrangement, and but for magnetic metals and some other magnets set the film's thinning and inner displacements and each slab's far face, which DFT holds as they are. r²SCAN+rVV10 in our DFT code (PAW, 480 eV, dipole correction) relaxed up to 6 Å on each side of the interface, and the same atoms of each slab alone, for up to three pairs of endings. The values are those of the pair with the highest work of separation less the cost of its two cuts, which is the potential's less what the bare slabs gain in DFT. Band edges are those of the unstrained bulk crystals in HSE06, plus any spin–orbit shift, lined up by the atoms' potentials in each slab's middle, and followed to the interface along any field there. The spin–orbit shifts of SrMg₂Bi₂ and LiAlGe are HSE06's own, on that build. They're how far the whole zone's edges move, against the mean potential, when the coupling is turned on.", "check_against_measurements": {"summary": "The valence offsets were compared with published measurements on 103 pairs, whatever face was measured, and the conduction offsets on 40, many of them derived from measured gaps. They were 0.91 and 0.93 eV off (root mean square). Half of the valence offsets were within 0.38 eV, but 19 missed by over 1 eV, and the worst by 3.9 eV. Sorted afterwards, those with a face that is said to be made neutral by a partly filled plane, or with a warning of a field, did no better than predicting no change, and those with a gap of over 6 eV were about 1.2 eV off. The work and the dipole are unchecked. About a fifth of the library was added after this comparison: most of its magnets, ordered alloys and semimetals, every crystal of over 24 atoms, and those with Pr, Nd or a noble gas.", "properties": {"valence offset": {"bar": "missed, with a mean error in a change of 0.92 eV, against a bar of 0.35 and 1.76 for predicting no change", "least_change_taken_as_resolved": "0.95 eV"}, "conduction offset": {"bar": "missed, with a mean error in a change of 0.70 eV, against a bar of 0.35 and 1.42 for predicting no change", "least_change_taken_as_resolved": "0.95 eV"}}}, "known_limit": "Our DFT code often warns that a k-mesh, which is shifted off Γ, lacks the crystal's symmetry. For 107 bulk crystals with that warning, the HSE06 gaps were within 0.1 eV of VASP's. Its effect on the slabs is untested.", "warnings": ["Nothing tests how far the two crystals would react in time, or whether this interface could be grown. Other faces, endings or oxygen contents can give very different values."], "caution": "Some of these results are doubtful; see the notes after them.", "substrate": {"formula": "SrMg2Bi2", "space_group": "P-3m1", "lattice_lengths_A": [4.796, 4.796, 7.939], "face": "(0001)", "cells_in_the_ending": 1, "outer_planes_before_relaxing": "Mg, Bi at 1.0 Å, Sr at 3.0 Å", "on_the_relaxed_bare_face": "each element's outermost atom lies at a depth of 0.0 Å for Mg, 0.6 Å for Bi and 2.7 Å for Sr", "hse06_gap_eV": 0.48, "r2scan_rvv10_gap_without_spin_orbit_coupling_eV": 1.14, "spin_orbit_coupling_included": true, "bare_ionisation_energy_eV": 3.39, "bare_electron_affinity_eV": 2.91}, "film": {"formula": "LiAlGe", "space_group": "F-43m", "lattice_lengths_A": [5.951, 5.951, 5.951], "face": "(110)", "cells_in_the_ending": 1, "outer_planes_before_relaxing": "LiAlGe, LiAlGe at 2.1 Å", "on_the_relaxed_bare_face": "each element's outermost atom lies at a depth of 0.0 Å for Li, 0.2 Å for Ge and 0.8 Å for Al", "note": "The lattice lengths are the unstrained crystal's, and the bare levels the strained film's.", "hse06_gap_eV": 0.32, "r2scan_rvv10_gap_without_spin_orbit_coupling_eV": 0.25, "spin_orbit_coupling_included": true, "bare_ionisation_energy_eV": 3.88, "bare_electron_affinity_eV": 3.56}, "fit": "4 cells of LiAlGe(110) on 5 of SrMg₂Bi₂(0001), with [1-10] along [1-100], in 99.6 Å² and 207 atoms; the film is strained by +0.7% and −1.3% in the plane and +0.2% along its normal", "values": {"valence_offset_eV": -0.23, "conduction_offset_eV": -0.39, "work_of_separation_J_per_m2": 0.87, "shortest_distance_across_A": 2.61, "interface_dipole_eV": 0.26, "alignment": "staggered (type II), with the lower conduction edge in LiAlGe and the higher valence edge in SrMg₂Bi₂"}, "standard_errors": {}, "definitions": {"valence_offset_eV": "The film's valence edge less the substrate's.", "conduction_offset_eV": "The film's conduction edge less the substrate's.", "work_of_separation_J_per_m2": "The energy to part the interface into two relaxed slabs, with the film still strained.", "shortest_distance_across_A": "The shortest distance between an atom of the substrate and one of the film.", "interface_dipole_eV": "How far joining raises the film's levels against the substrate's, from where a common vacuum level puts them."}, "search": ["the learned potential PET-MAD, with D3's dispersion, relaxed 32 placings, and has a work of separation of 0.94 J/m² for this one", "SrMg₂Bi₂ ends, before relaxing and in one cell of its face, in Mg, Bi at 1.0 Å, Sr at 3.0 Å", "LiAlGe ends, before relaxing and in one cell of its face, in LiAlGe, LiAlGe at 2.1 Å"], "other_endings": [], "bonding": "shortest distance across 2.61 Å (Ge–Mg, the film's atom first); contacts within 1.17 times their covalent radii and 0.7 Å of both atoms' shortest: Ge–Mg 4.0 per nm² at 2.61–2.87 Å, Li–Bi 3.0 per nm² at 2.93–3.13 Å, Li–Mg 2.0 per nm² at 2.94–2.99 Å, Al–Bi 2.0 per nm² at 3.00–3.02 Å", "structure": {"cell_A": [[0.0, 8.307, 0.0], [-11.99, -4.153, 0.0], [0.0, 0.0, 60.48]], "symbols": "Mg Bi Sr Bi Mg Mg Bi Sr Bi Mg Mg Bi Sr Bi Mg Mg Bi Sr Bi Mg Mg Bi Sr Bi Mg Mg Bi Sr Bi Mg Mg Bi Sr Bi Mg Mg Bi Sr Bi Mg Mg Bi Sr Bi Mg Mg Bi Sr Bi Mg Mg Bi Sr Bi Mg Mg Bi Sr Bi Mg Mg Bi Sr Bi Mg Mg Bi Sr Bi Mg Mg Bi Sr Bi Mg Li Al Ge Li Al Ge Li Al Ge Li Al Ge Li Al Ge Li Al Ge Li Al Ge Li Al Ge Li Al Ge Li Al Ge Li Al Ge Li Al Ge Li Al Ge Li Al Ge Li Al Ge Li Al Ge Li Al Ge Li Al Ge Li Al Ge Li Al Ge Li Al Ge Li Al Ge Li Al Ge Li Al Ge Li Al Ge Li Al Ge Li Al Ge Li Al Ge Li Al Ge Li Al Ge Li Al Ge Li Al Ge Li Al Ge Li Al Ge Li Al Ge Li Al Ge Li Al Ge Li Al Ge Li Al Ge Li Al Ge Li Al Ge Li Al Ge Li Al Ge Li Al Ge", "substrate_atoms": 75, "positions_from_the_learned_potential_A": [[-7.2, 1.39, 7.62], [-9.59, 2.77, 8.19], [-9.59, 0.0, 10.32], [-7.19, 1.38, 12.35], [-9.59, 2.77, 13.31], [-7.19, 1.38, 15.3], [-9.59, 2.77, 16.26], [-9.59, 0.0, 18.27], [-7.19, 1.38, 20.29], [-9.59, 2.77, 21.25], [-7.19, 1.38, 23.24], [-9.59, 2.77, 24.2], [-9.55, 0.0, 26.28], [-7.3, 1.45, 28.39], [-9.83, 2.76, 29.16], [-2.4, 1.39, 7.62], [-4.8, 2.77, 8.19], [-4.79, 0.0, 10.32], [-2.4, 1.38, 12.35], [-4.8, 2.77, 13.31], [-2.4, 1.38, 15.3], [-4.8, 2.77, 16.26], [-4.8, 0.0, 18.27], [-2.4, 1.38, 20.29], [-4.8, 2.77, 21.25], [-2.4, 1.38, 23.24], [-4.8, 2.77, 24.2], [-4.78, 0.07, 26.22], [-2.31, 1.33, 28.74], [-4.86, 2.96, 29.05], [-4.8, 5.54, 7.62], [-7.19, -1.38, 8.19], [-7.19, 4.16, 10.32], [-4.8, 5.54, 12.35], [-7.19, -1.38, 13.31], [-4.8, 5.54, 15.3], [-7.19, -1.38, 16.26], [-7.19, 4.15, 18.27], [-4.8, 5.54, 20.29], [-7.19, -1.38, 21.25], [-4.8, 5.54, 23.24], [-7.19, -1.38, 24.2], [-7.24, 4.11, 26.19], [-4.79, 5.51, 27.77], [-6.7, -1.21, 29.17], [-9.59, -2.77, 7.62], [-0.0, 2.77, 8.19], [-11.99, -4.15, 10.32], [-9.59, -2.77, 12.35], [-0.0, 2.77, 13.31], [-9.59, -2.77, 15.3], [-0.0, 2.77, 16.26], [0.0, 0.0, 18.27], [-9.59, -2.77, 20.29], [-0.0, 2.77, 21.25], [-9.59, -2.77, 23.24], [-0.0, 2.77, 24.2], [-0.01, 0.04, 26.29], [-9.25, -2.74, 28.54], [-11.75, -1.22, 29.09], [-0.0, 5.54, 7.62], [-2.4, 6.92, 8.19], [-2.39, 4.16, 10.32], [-0.0, 5.54, 12.35], [-2.4, 6.92, 13.31], [-0.0, 5.54, 15.3], [-2.4, 6.92, 16.26], [-2.4, 4.15, 18.27], [-0.0, 5.54, 20.29], [-2.4, 6.92, 21.25], [-0.0, 5.54, 23.24], [-2.4, 6.92, 24.2], [-2.37, 4.09, 26.17], [-0.13, 5.57, 28.07], [-2.66, 6.73, 29.23], [-6.47, 5.22, 52.86], [-3.7, 5.22, 52.1], [-4.87, 3.14, 52.64], [-3.3, 3.14, 50.4], [-0.25, 3.14, 50.5], [-1.77, 5.22, 50.46], [-6.33, 5.22, 48.33], [-3.32, 5.22, 48.34], [-4.83, 3.14, 48.31], [-3.33, 3.14, 46.23], [-6.31, 3.14, 46.23], [-1.82, 5.22, 46.23], [-0.33, 5.22, 44.12], [-3.31, 5.22, 44.12], [-4.82, 3.14, 44.12], [-3.33, 3.14, 42.02], [-6.31, 3.14, 42.01], [-1.82, 5.22, 42.01], [-6.33, 5.22, 39.91], [-3.31, 5.22, 39.91], [-4.82, 3.14, 39.91], [-3.33, 3.14, 37.8], [-0.32, 3.14, 37.8], [-1.82, 5.22, 37.8], [-6.33, 5.23, 35.68], [-3.32, 5.23, 35.69], [-4.82, 3.14, 35.72], [-3.28, 3.13, 33.64], [-6.31, 3.15, 33.6], [-1.81, 5.24, 33.61], [-6.4, 5.02, 31.25], [-3.46, 5.24, 31.68], [-4.77, 3.14, 31.65], [-0.48, 5.22, 52.86], [-9.69, 1.07, 52.1], [-10.86, -1.01, 52.64], [-9.29, -1.01, 50.4], [-6.25, -1.01, 50.5], [-7.77, 1.07, 50.46], [-0.34, 5.22, 48.33], [-9.32, 1.07, 48.34], [-10.82, -1.01, 48.31], [-9.32, -1.01, 46.23], [-0.32, 3.14, 46.23], [-7.81, 1.07, 46.23], [-6.33, 1.07, 44.12], [-9.31, 1.06, 44.12], [-10.81, -1.01, 44.12], [-9.32, -1.01, 42.02], [-0.32, 3.14, 42.01], [-7.81, 1.07, 42.01], [-0.33, 5.22, 39.91], [-9.31, 1.06, 39.91], [-10.81, -1.01, 39.91], [-9.32, -1.01, 37.8], [-6.31, -1.01, 37.8], [-7.81, 1.07, 37.8], [-0.34, 5.23, 35.7], [-9.32, 1.06, 35.69], [-10.83, -1.02, 35.72], [-9.33, -1.06, 33.61], [-0.36, 3.15, 33.63], [-7.78, 1.05, 33.6], [-0.48, 5.35, 31.03], [-9.58, 1.06, 31.84], [-10.94, -1.0, 31.6], [-6.47, 1.06, 52.86], [-3.7, 1.07, 52.1], [-4.87, -1.01, 52.64], [-3.3, -1.01, 50.4], [-0.25, 7.3, 50.5], [-1.77, 1.07, 50.46], [-6.33, 1.07, 48.33], [-3.32, 1.07, 48.34], [-4.83, -1.01, 48.31], [-3.33, -1.01, 46.23], [-6.31, -1.01, 46.23], [-1.82, 1.07, 46.23], [-0.33, 1.07, 44.12], [-3.31, 1.06, 44.12], [-4.82, -1.01, 44.12], [-3.33, -1.01, 42.02], [-6.31, -1.01, 42.01], [-1.82, 1.07, 42.01], [-6.33, 1.07, 39.91], [-3.31, 1.06, 39.91], [-4.82, -1.01, 39.91], [-3.33, -1.01, 37.8], [-0.32, 7.29, 37.8], [-1.82, 1.07, 37.8], [-6.32, 1.07, 35.71], [-3.32, 1.05, 35.67], [-4.83, -1.01, 35.72], [-3.38, -0.99, 33.56], [-6.28, -1.02, 33.57], [-1.81, 1.04, 33.54], [-6.47, 1.22, 31.19], [-3.44, 1.06, 31.46], [-4.93, -1.02, 31.41], [-0.48, 1.06, 52.86], [-9.69, -3.08, 52.1], [-10.86, 3.14, 52.64], [-9.29, 3.14, 50.4], [-6.25, 3.14, 50.5], [-7.77, 5.22, 50.46], [-0.34, 1.07, 48.33], [-9.32, -3.09, 48.34], [-10.82, 3.14, 48.31], [-9.32, 3.14, 46.23], [-0.32, 7.29, 46.23], [-7.81, 5.22, 46.23], [-6.33, 5.22, 44.12], [-9.31, -3.09, 44.12], [-10.81, 3.14, 44.12], [-9.32, 3.14, 42.02], [-0.32, 7.29, 42.01], [-7.81, 5.22, 42.01], [-0.33, 1.07, 39.91], [-9.31, -3.09, 39.91], [-10.81, 3.14, 39.91], [-9.32, 3.14, 37.8], [-6.31, 3.14, 37.8], [-7.81, 5.22, 37.8], [-0.34, 1.06, 35.67], [-9.31, -3.08, 35.67], [-10.81, 3.14, 35.72], [-9.27, 3.19, 33.63], [-0.31, 7.28, 33.61], [-7.78, 5.24, 33.52], [-0.51, 0.91, 31.19], [-9.49, -3.02, 31.49], [-10.8, 3.17, 31.61]], "relaxed_positions_A": [[-7.2, 1.39, 7.62], [-9.59, 2.77, 8.19], [-9.59, 0.0, 10.32], [-7.19, 1.38, 12.35], [-9.59, 2.77, 13.31], [-7.19, 1.38, 15.3], [-9.59, 2.77, 16.26], [-9.59, 0.0, 18.27], [-7.19, 1.38, 20.29], [-9.59, 2.77, 21.25], [-7.19, 1.38, 23.24], [-9.59, 2.77, 24.2], [-9.57, 0.01, 26.26], [-7.31, 1.45, 28.36], [-9.84, 2.77, 29.16], [-2.4, 1.39, 7.62], [-4.8, 2.77, 8.19], [-4.79, 0.0, 10.32], [-2.4, 1.38, 12.35], [-4.8, 2.77, 13.31], [-2.4, 1.38, 15.3], [-4.8, 2.77, 16.26], [-4.8, 0.0, 18.27], [-2.4, 1.38, 20.29], [-4.8, 2.77, 21.25], [-2.4, 1.38, 23.24], [-4.8, 2.77, 24.2], [-4.81, 0.06, 26.19], [-2.31, 1.38, 28.72], [-4.87, 2.95, 29.05], [-4.8, 5.54, 7.62], [-7.19, -1.38, 8.19], [-7.19, 4.16, 10.32], [-4.8, 5.54, 12.35], [-7.19, -1.38, 13.31], [-4.8, 5.54, 15.3], [-7.19, -1.38, 16.26], [-7.19, 4.15, 18.27], [-4.8, 5.54, 20.29], [-7.19, -1.38, 21.25], [-4.8, 5.54, 23.24], [-7.19, -1.38, 24.2], [-7.23, 4.12, 26.18], [-4.79, 5.51, 27.81], [-6.72, -1.21, 29.18], [-9.59, -2.77, 7.62], [-0.0, 2.77, 8.19], [-11.99, -4.15, 10.32], [-9.59, -2.77, 12.35], [0.0, 2.77, 13.31], [-9.59, -2.77, 15.3], [0.0, 2.77, 16.26], [0.0, 0.0, 18.27], [-9.59, -2.77, 20.29], [0.0, 2.77, 21.25], [-9.59, -2.77, 23.24], [0.0, 2.77, 24.2], [-0.0, 0.03, 26.26], [-9.26, -2.73, 28.52], [-11.73, -1.21, 29.11], [-0.0, 5.54, 7.62], [-2.4, 6.92, 8.19], [-2.39, 4.16, 10.32], [0.0, 5.54, 12.35], [-2.4, 6.92, 13.31], [0.0, 5.54, 15.3], [-2.4, 6.92, 16.26], [-2.4, 4.15, 18.27], [0.0, 5.54, 20.29], [-2.4, 6.92, 21.25], [0.0, 5.54, 23.24], [-2.4, 6.92, 24.2], [-2.39, 4.1, 26.14], [-0.18, 5.58, 28.1], [-2.66, 6.83, 29.12], [-6.45, 5.21, 52.91], [-3.67, 5.22, 52.14], [-4.84, 3.14, 52.68], [-3.27, 3.14, 50.44], [-0.23, 3.14, 50.54], [-1.74, 5.22, 50.5], [-6.31, 5.22, 48.38], [-3.3, 5.22, 48.38], [-4.8, 3.14, 48.36], [-3.3, 3.14, 46.27], [-6.28, 3.14, 46.27], [-1.79, 5.22, 46.27], [-0.3, 5.22, 44.17], [-3.29, 5.22, 44.16], [-4.79, 3.14, 44.16], [-3.3, 3.14, 42.06], [-6.28, 3.14, 42.06], [-1.79, 5.22, 42.06], [-6.3, 5.22, 39.95], [-3.29, 5.22, 39.95], [-4.79, 3.14, 39.95], [-3.3, 3.14, 37.84], [-0.29, 3.14, 37.84], [-1.79, 5.22, 37.84], [-6.32, 5.22, 35.71], [-3.32, 5.23, 35.73], [-4.79, 3.14, 35.75], [-3.26, 3.1, 33.68], [-6.29, 3.15, 33.65], [-1.78, 5.25, 33.58], [-6.42, 4.98, 31.21], [-3.57, 5.22, 31.83], [-4.78, 3.12, 31.65], [-0.45, 5.21, 52.91], [-9.67, 1.07, 52.14], [-10.84, -1.01, 52.68], [-9.27, -1.01, 50.44], [-6.22, -1.01, 50.54], [-7.74, 1.06, 50.5], [-0.31, 5.22, 48.38], [-9.29, 1.06, 48.38], [-10.79, -1.01, 48.36], [-9.3, -1.01, 46.27], [-0.29, 3.14, 46.27], [-7.79, 1.06, 46.27], [-6.3, 1.06, 44.17], [-9.28, 1.06, 44.16], [-10.78, -1.01, 44.16], [-9.3, -1.01, 42.06], [-0.29, 3.14, 42.06], [-7.79, 1.06, 42.06], [-0.3, 5.22, 39.95], [-9.28, 1.06, 39.95], [-10.78, -1.01, 39.95], [-9.3, -1.01, 37.84], [-6.28, -1.01, 37.84], [-7.79, 1.06, 37.84], [-0.32, 5.22, 35.72], [-9.3, 1.05, 35.73], [-10.81, -1.01, 35.75], [-9.32, -1.06, 33.65], [-0.33, 3.15, 33.64], [-7.73, 1.04, 33.59], [-0.37, 5.33, 31.06], [-9.54, 1.07, 31.85], [-10.88, -0.98, 31.6], [-6.45, 1.06, 52.91], [-3.67, 1.07, 52.14], [-4.84, -1.01, 52.68], [-3.27, -1.01, 50.44], [-0.23, 7.29, 50.54], [-1.74, 1.06, 50.5], [-6.31, 1.06, 48.38], [-3.3, 1.06, 48.38], [-4.8, -1.01, 48.36], [-3.3, -1.01, 46.27], [-6.28, -1.01, 46.27], [-1.79, 1.06, 46.27], [-0.3, 1.06, 44.17], [-3.29, 1.06, 44.16], [-4.79, -1.01, 44.16], [-3.3, -1.01, 42.06], [-6.28, -1.01, 42.06], [-1.79, 1.06, 42.06], [-6.3, 1.06, 39.95], [-3.29, 1.06, 39.95], [-4.79, -1.01, 39.95], [-3.3, -1.01, 37.84], [-0.29, 7.29, 37.84], [-1.79, 1.06, 37.84], [-6.31, 1.06, 35.73], [-3.29, 1.05, 35.72], [-4.79, -1.01, 35.75], [-3.36, -0.96, 33.63], [-6.24, -1.03, 33.61], [-1.77, 1.03, 33.55], [-6.5, 1.23, 31.17], [-3.41, 1.06, 31.5], [-4.9, -1.02, 31.39], [-0.45, 1.06, 52.91], [-9.67, -3.09, 52.14], [-10.84, 3.14, 52.68], [-9.27, 3.14, 50.44], [-6.22, 3.14, 50.54], [-7.74, 5.22, 50.5], [-0.31, 1.06, 48.38], [-9.29, -3.09, 48.38], [-10.79, 3.14, 48.36], [-9.3, 3.14, 46.27], [-0.29, 7.29, 46.27], [-7.79, 5.22, 46.27], [-6.3, 5.22, 44.17], [-9.28, -3.09, 44.16], [-10.78, 3.14, 44.16], [-9.3, 3.14, 42.06], [-0.29, 7.29, 42.06], [-7.79, 5.22, 42.06], [-0.3, 1.06, 39.95], [-9.28, -3.09, 39.95], [-10.78, 3.14, 39.95], [-9.3, 3.14, 37.84], [-6.28, 3.14, 37.84], [-7.79, 5.22, 37.84], [-0.32, 1.05, 35.71], [-9.29, -3.08, 35.71], [-10.78, 3.14, 35.75], [-9.25, 3.2, 33.67], [-0.27, 7.28, 33.64], [-7.74, 5.25, 33.53], [-0.47, 0.96, 31.21], [-9.46, -3.02, 31.52], [-10.78, 3.18, 31.61]], "largest_force_eV_per_A": 0.008}, "notes_on_the_results": {"warnings": ["The comparison with measurements had no search of the whole zone, and took every spin–orbit shift from r²SCAN, so it doesn't test how the edges of SrMg₂Bi₂ and LiAlGe are found here."]}, "run_times": ["structure search with the learned potential PET-MAD and D3 (207 atoms): 264 s on 16 vCPUs (AMD EPYC).", "r²SCAN+rVV10 potentials and edges of a bulk crystal in our DFT code, 2 runs (3 to 5 atoms): 5 s each on 16 vCPUs (AMD EPYC).", "HSE06 band edges of a bulk crystal in our DFT code, 2 runs (3 to 5 atoms): 5 to 10 s each on 16 vCPUs (AMD EPYC).", "r²SCAN+rVV10 relaxation of a slab in our DFT code, 3 runs (75 to 207 atoms): 64 to 1,655 s each on 16 vCPUs (AMD EPYC, Intel Xeon).", "r²SCAN+rVV10 single point of a slab in our DFT code, 3 runs (75 to 207 atoms): 51 to 915 s each on 16 vCPUs (AMD EPYC, Intel Xeon).", "HSE06 band edges of SrMg₂Bi₂, at listed points and over the zone, in our DFT code (5 atoms): 22 s on 16 vCPUs (Intel Xeon).", "HSE06 band edges of SrMg₂Bi₂ over the zone, without and with spin–orbit coupling, each started from r²SCAN, in our DFT code (5 atoms): 219 s on 16 vCPUs (Intel Xeon).", "HSE06 band edges of LiAlGe, at listed points and over the zone, in our DFT code (3 atoms): 9 s on 16 vCPUs (Intel Xeon).", "HSE06 band edges of LiAlGe over the zone, without and with spin–orbit coupling, each started from r²SCAN, in our DFT code (3 atoms): 64 s on 16 vCPUs (Intel Xeon)."]}